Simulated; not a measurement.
{"formula": "Fr2HgSe", "space_group": "Fm-3m", "property": "effective masses", "method": {"name": "r²SCAN+rVV10 without spin–orbit coupling or phonons, as the bare bands' conductivity masses, averaged over each edge's carriers at 300 K", "program": "Our DFT code and BoltzTraP2 26.3.1", "known_error": "In our tests against HSE06 with spin–orbit coupling, r²SCAN's mean masses were 8% off for the electrons of 12 semiconductors and 13% off for the holes of nine, which were mostly too light."}, "notes": ["The distance to the next band is the least at one k-point, among the states within 0.1 eV of the edge.", "Spin–orbit coupling on its heavy atoms can change the masses markedly.", "Coordinates of k are in the reciprocal axes of the conventional cell.", "The remaining notes are on the crystal's structure and ground state.", "Nearly all the compounds of Fr from which the hull is built are copies of like elements' compounds, so a missing competing phase is likelier than usual.", "The gap in r²SCAN+rVV10 is typically 20 to 30% too narrow, by our tests.", "With spin–orbit coupling a gap in r²SCAN+rVV10 is usually too narrow, so it needn't be nearer the real one than the gap without."], "caution": "Some of these results are doubtful; see the notes after them.", "values": {"electron_mass_mₑ": 0.3, "electron_density_of_states_mass_mₑ": 1.1, "effective_density_of_conduction_states_at_300_K_per_cm3": 2.8e+19, "conduction_bottom_at": "near k = (0.5, 0, 0)", "distance_to_the_next_conduction_band_eV": 1.31, "hole_mass_mₑ": 2.4, "hole_density_of_states_mass_mₑ": 11, "effective_density_of_valence_states_at_300_K_per_cm3": 9.7e+20, "valence_top_at": "W", "distance_to_the_next_valence_band_eV": 0.0}, "structure": {"cell": {"a": 8.644}, "sites": [["Fr", "8c", 0.25, 0.25, 0.25], ["Hg", "4a", 0, 0, 0], ["Se", "4b", 0.5, 0.5, 0.5]], "relaxed_in": "r²SCAN+rVV10", "starting_structure": "a guess, made by putting other elements into another crystal's structure, with its cell estimated from like compounds, by learned potentials and a fit to DFT's volumes"}, "ground_state": {"method": "r²SCAN+rVV10", "program": "our DFT code", "energy_above_hull_meV_per_atom": 42, "magnetic_order": "none"}, "repeats": [{"of": "a calculation of effective masses", "report": ["Carrier masses, on the structure that our DFT code relaxed, by BoltzTraP2 on VASP's bands in r²SCAN+rVV10 without spin–orbit coupling, whose gap is 1.85 eV. They are averaged over the carriers in all of a band edge's valleys at 300 K, with one relaxation time. Below, k is in the reciprocal axes of the conventional cell.", "Electrons, whose edge lies at a point near k = (0.5, 0, 0): 0.30 mₑ in all directions. Their density-of-states mass, with all bands and valleys, is 1.09 mₑ. At the edge's own wavevector, the next band lies 1.54 eV higher. Among the states within 0.1 eV of the edge, that vertical distance falls to about 1.31 eV.", "Holes, whose edge lies at W: 2.46 mₑ in all directions. Their density-of-states mass, with all bands and valleys, is 11.5 mₑ. At the edge's own wavevector, the next band lies 0.46 eV lower. Among the states within 0.1 eV of the edge, that vertical distance falls to zero.", "Each run chooses its own uniform k-mesh, which here has 343 points, so part of any difference from another run may be the mesh's."], "run_times": {"this_calculation": ["BoltzTraP2, band interpolation and Boltzmann transport (4 atoms, 4 bands, 516 irreducible k-points): 16 s on 4 vCPUs (AMD EPYC)."]}}], "notes_on_the_results": {"notes": ["With spin–orbit coupling the valence top is at X, so the holes' masses may differ from these."]}, "run_times": {"this_property": ["Our DFT code, r²SCAN+rVV10 single point with band energies, 5 runs (4 atoms, 4×4×4 k-mesh): from 11 s (bands at 20 k-points) to 33 s (bands at 169 k-points) on 4 vCPUs (Intel Xeon), summing to 1.8 min.", "Our DFT code, r²SCAN+rVV10 single point with band energies, 2 runs (4 atoms, 4×4×4 k-mesh, bands at 320 k-points): 11 to 12 s each on 16 vCPUs (Intel Xeon).", "BoltzTraP2, band interpolation and Boltzmann transport (4 atoms, 4 bands, 522 irreducible k-points): 19 s on 4 vCPUs (AMD EPYC).", "Together these used 14 vCPU-minutes."]}}